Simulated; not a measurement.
{"formula": "Tl4PoO", "space_group": "P2_1/m", "property": "Bader charges", "method": {"name": "r²SCAN+rVV10, with Bader's analysis of the density", "program": "our DFT code", "known_error": "In our tests on over 100 crystals, our DFT code's and VASP's mean charges of an element differed by 0.01 e in the median, and by about 0.3 e at most, in perchlorates, where our DFT code's match a calculation with all the electrons."}, "notes": ["A Bader charge is not an oxidation state: in a salt it's usually smaller, and in an alloy it also counts how the atoms share the space.", "Our own script averages the atoms' charges, and gives any maximum of the density on a bond between two like atoms of a non-metal or metalloid to those atoms.", "Electrons between the atoms, as in an electride, count as an atom's unless the density has a maximum there.", "The values leave out spin–orbit coupling.", "The remaining notes are on the crystal's structure and ground state.", "Nearly all the compounds of Po from which the hull is built are copies of like elements' compounds, so a missing competing phase is likelier than usual."], "caution": "The crystal's structure or ground state is in some doubt; see the notes after the results.", "values": {"mean_charges_e": {"Tl": 0.45, "Po": -0.63, "O": -1.17}, "mean_basin_volumes_Å3": {"Tl": 31.7, "Po": 43.0, "O": 14.9}}, "structure": {"cell": {"a": 6.812, "b": 7.173, "c": 7.647, "beta": 98.82}, "sites": [["Tl", "2e", 0.1099, 0.25, 0.1784], ["Tl", "2e", 0.5581, 0.25, 0.9567], ["Tl", "4f", 0.2978, 0.0024, 0.6078], ["Po", "2e", 0.9261, 0.25, 0.739], ["O", "2e", 0.7758, 0.25, 0.2158]], "relaxed_in": "r²SCAN+rVV10", "starting_structure": "a guess, made by putting other elements into another crystal's structure, with its cell estimated from like compounds, by learned potentials and a fit to DFT's volumes"}, "ground_state": {"method": "r²SCAN+rVV10", "program": "our DFT code", "energy_above_hull_meV_per_atom": 42, "magnetic_order": "none"}, "notes_on_the_results": {"notes": ["The remaining notes are on the crystal's structure and ground state.", "The ground state's bands, in r²SCAN+rVV10, touch or overlap only slightly, and that functional can close a real gap.", "Spin–orbit coupling takes the ground state's density of states at the Fermi level from 0.02 to 0.08 per eV per atom."]}, "run_times": {"this_property": ["Our DFT code, r²SCAN+rVV10 single point with Bader charges (12 atoms, 280 k-points): 39 s on 16 vCPUs (Intel Xeon)."]}}